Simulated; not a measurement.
{"series": "Adsorption of C4F6 on the hydroxylated (100) faces of Si and Ge", "what_changes": "the share of Ge", "about": "These values are gathered from the members' own records, and the series may have further members that aren't given here. A pair of members is compared in the methods that have both. The methods disagree on it if two put it in opposite orders, each by more than any stated margin, and it's otherwise too close to tell if one is within that margin. Signs are counted likewise. A percentage is null where the mean size is within the margin. Agreement between methods doesn't show that they're right.", "quantities": [{"quantity": "adsorption energy, in eV", "methods_and_checks": ["Plane-wave PAW DFT, with one adsorbate in a periodic slab's cell. A learned potential proposed the poses, r²SCAN+rVV10 relaxed the best, and the other functionals took its lowest structure, which they relaxed again on metals and left as it was elsewhere, so another form may be lower in them. Each value is for the lowest structure found in which the adsorbate stays whole, counted from the clean slab and the free adsorbate, and is negative for binding. A member that reacted in every start, or in effect in its lowest structure, is missing. Reactions weren't searched for and no barrier was calculated, so a member with no remark on a lower product may be only metastable too. Members can also differ in their cell, as each one's coverage shows, and unlike surfaces in their slab's thickness and in how fully they're ended."], "members": [{"member": "Si(100)-(2×1), with one OH and one H on each dimer, and every OH on the same side of the row", "note": "0.8 per nm²; no bond to the surface; counted from a metastable form of the clean slab; the search also met a lower product of a reaction, at -2.88 eV in r²SCAN+rVV10; its class is unchecked against measurements", "r²SCAN+rVV10": -0.41, "rev-vdW-DF2": -0.34, "RPBE-D3": -0.29, "HSE06-D3": -0.34, "ωB97M-V": -0.42}, {"member": "Si₀.₅Ge₀.₅(100), with OH on each dimer's Si and H on its Ge, on alternate sides of the row", "note": "0.8 per nm²; hydrogen-bonded; the search also met a lower product of a reaction, at -1.41 eV in r²SCAN+rVV10; its class is unchecked against measurements", "r²SCAN+rVV10": -0.5, "rev-vdW-DF2": -0.39, "RPBE-D3": -0.34, "HSE06-D3": -0.42, "ωB97M-V": -0.5}, {"member": "Ge(100)-(2×1), with one OH and one H on each dimer, and every OH on the same side of the row", "note": "0.8 per nm²; no bond to the surface; the search also met a lower product of a reaction, at -1.63 eV in r²SCAN+rVV10; its class is unchecked against measurements", "r²SCAN+rVV10": -0.45, "rev-vdW-DF2": -0.36, "RPBE-D3": -0.31, "HSE06-D3": -0.36, "ωB97M-V": -0.43}], "agreement": {"margin": 0.05, "all methods": {"on_each_member's_sign": {"agree": 3, "disagree": 0}, "on_each_pair's_order": {"agree": 0, "disagree": 0, "too_close_to_tell": 3}}, "rev-vdW-DF2 against r²SCAN+rVV10": {"on_each_member's_sign": {"agree": 3, "disagree": 0}, "on_each_pair's_order": {"agree": 0, "disagree": 0, "too_close_to_tell": 3}, "mean_difference": 0.09, "mean_absolute_difference_as_percent_of_the_mean_size": 19.9, "mean_absolute_difference_in_changes_between_members_as_percent_of_their_mean_size": 44.4}, "RPBE-D3 against r²SCAN+rVV10": {"on_each_member's_sign": {"agree": 3, "disagree": 0}, "on_each_pair's_order": {"agree": 0, "disagree": 0, "too_close_to_tell": 3}, "mean_difference": 0.14, "mean_absolute_difference_as_percent_of_the_mean_size": 30.9, "mean_absolute_difference_in_changes_between_members_as_percent_of_their_mean_size": 44.4}, "HSE06-D3 against r²SCAN+rVV10": {"on_each_member's_sign": {"agree": 3, "disagree": 0}, "on_each_pair's_order": {"agree": 1, "disagree": 0, "too_close_to_tell": 2}, "mean_difference": 0.08, "mean_absolute_difference_as_percent_of_the_mean_size": 17.6, "mean_absolute_difference_in_changes_between_members_as_percent_of_their_mean_size": 22.2}, "ωB97M-V against r²SCAN+rVV10": {"on_each_member's_sign": {"agree": 3, "disagree": 0}, "on_each_pair's_order": {"agree": 1, "disagree": 0, "too_close_to_tell": 2}, "mean_difference": 0.00333, "mean_absolute_difference_as_percent_of_the_mean_size": 2.2, "mean_absolute_difference_in_changes_between_members_as_percent_of_their_mean_size": 33.3}}}]}